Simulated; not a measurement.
{"formula": "AgBS2", "space_group": "R3c", "property": "phonon spectrum", "method": {"name": "harmonic phonons by finite displacements in r²SCAN", "program": "The DFT code for the forces and phonopy 4.13 for the interpolation, with our own scripts for the force constants and sums", "known_error": "In our tests of r²SCAN on insulators without moments, the highest optical frequency at Γ, without any longitudinal shift, was typically 1.3% from the measured one (91 crystals) and the entropy at 298 K 1.2% (62), with nine in ten within about 6 and 4%, but one soft polar mode was 30% too low."}, "notes": ["The force constants are from frozen waves at 4 distinct wavevectors, on a superlattice that is at least 14 Å across.", "The LO–TO splitting is from Born charges and ε∞ found by perturbation theory with r²SCAN.", "The optical frequencies at Γ are without the shift of the longitudinal modes.", "The sums over the modes are given whether or not the crystal survives to each temperature, and leave out anharmonicity and thermal expansion.", "An instability between the calculated wavevectors could be missed, as could a weak one to a uniform strain.", "The Debye temperature is that of a Debye spectrum with the same mean frequency, and can lie far from the usual one, which rests on the sound waves.", "The dispersion's lines are in the reciprocal axes of the conventional cell, and run from Γ up to the wave that doubles the primitive cell. A point with * is interpolated, which is least sure for the lowest branches, and can make a real mode imaginary. At ζ = 0 the longitudinal modes have their shift for that direction.", "Wavevectors q are in the reciprocal axes of the conventional cell. After ≡ comes the shortest equivalent one.", "The remaining notes are on the crystal's structure and ground state.", "r²SCAN puts Cu's and Ag's filled d levels too high, so such a compound's gap is typically 0.6 to 1.1 eV too narrow, and can close."], "caution": "The crystal's structure or ground state is in some doubt; see the notes after the results.", "structure": {"cell": {"a": 15.517, "c": 7.322}, "sites": [["Ag", "18b", 0.0131, 0.4686, 0], ["B", "18b", 0.021, 0.1208, 0.6265], ["S", "18b", 0.0429, 0.2461, 0.6417], ["S", "18b", 0.131, 0.0229, 0.1217]], "relaxed_in": "r²SCAN", "starting_structure": "a guess, made by putting other elements into another crystal's structure, and relaxing or resizing it with learned potentials"}, "values": {"has_imaginary_modes": false, "highest_frequency_cm-1": 970, "optical_frequencies_at_gamma_cm-1": [28, 31, 31, 37, 39, 39, 41, 41, 47, 52, 53, 53, 66, 66, 67, 91, 91, 104, 107, 107, 110, 110, 120, 120, 120, 161, 164, 196, 196, 199, 206, 207, 207, 238, 238, 241, 241, 283, 283, 286, 286, 311, 317, 326, 331, 380, 397, 408, 408, 421, 421, 430, 431, 479, 479, 481, 481, 838, 838, 843, 845, 854, 854, 909, 911, 946, 946, 961, 961], "highest_longitudinal_frequency_at_gamma_cm-1": 970, "frequencies_at_zone_boundary_cm-1": {"q = (0, 1/2, 1) ≡ (1/2, 1/2, 0)": [22, 22, 26, 27, 32, 33, 36, 37, 40, 42, 43, 48, 55, 60, 65, 68, 68, 73, 87, 94, 103, 106, 106, 107, 112, 113, 116, 130, 166, 174, 180, 193, 200, 206, 206, 213, 241, 242, 242, 246, 278, 280, 283, 286, 313, 314, 324, 327, 380, 397, 408, 408, 419, 420, 430, 431, 480, 480, 481, 482, 840, 843, 844, 845, 866, 870, 900, 914, 946, 947, 961, 968], "q = (1/2, 0, 1/2)": [24, 24, 29, 29, 31, 31, 37, 37, 42, 42, 45, 45, 61, 61, 75, 75, 84, 84, 89, 89, 92, 92, 94, 94, 118, 118, 122, 122, 170, 170, 191, 191, 202, 202, 208, 208, 240, 240, 243, 243, 280, 280, 285, 285, 315, 315, 327, 327, 390, 390, 414, 414, 415, 415, 430, 430, 480, 480, 481, 481, 842, 842, 844, 844, 858, 858, 908, 908, 952, 952, 954, 954], "q = (0, 0, 3/2) ≡ (0, 1, 1/2)": [28, 28, 28, 28, 35, 35, 41, 41, 45, 45, 45, 45, 74, 74, 74, 74, 88, 88, 89, 89, 89, 89, 97, 97, 119, 119, 119, 119, 175, 175, 189, 189, 189, 189, 214, 214, 244, 244, 244, 244, 281, 281, 281, 281, 311, 311, 325, 325, 390, 390, 414, 414, 414, 414, 430, 430, 481, 481, 481, 481, 844, 844, 855, 855, 855, 855, 905, 905, 953, 953, 953, 953]}, "dispersion_cm-1": {"(ζ, 0, 0)": {"ζ = 0": [0, 0, 0, 28, 31, 31, 37, 39, 39, 41, 42, 47, 52, 53, 53, 66, 66, 67, 91, 92, 104, 107, 107, 110, 111, 119, 120, 126, 161, 164, 196, 196, 199, 206, 207, 207, 238, 238, 241, 243, 283, 284, 286, 287, 311, 317, 326, 331, 380, 397, 408, 408, 421, 421, 430, 431, 479, 479, 481, 481, 838, 843, 843, 845, 854, 877, 909, 911, 946, 946, 961, 970], "ζ = 3/4*": [20, 25, 26, 27, 32, 32, 38, 39, 42, 42, 44, 46, 56, 61, 66, 68, 70, 79, 80, 87, 98, 106, 106, 110, 112, 113, 123, 128, 166, 175, 184, 185, 204, 204, 207, 213, 241, 242, 243, 245, 279, 280, 283, 286, 312, 313, 325, 327, 380, 397, 408, 408, 420, 420, 430, 431, 480, 480, 481, 482, 841, 843, 844, 845, 865, 871, 900, 914, 946, 946, 962, 967], "ζ = 3/2": [22, 22, 26, 27, 32, 33, 36, 37, 40, 42, 43, 48, 55, 60, 65, 68, 68, 73, 87, 94, 103, 106, 106, 107, 112, 113, 116, 130, 166, 174, 180, 193, 200, 206, 206, 213, 241, 242, 242, 246, 278, 280, 283, 286, 313, 314, 324, 327, 380, 397, 408, 408, 419, 420, 430, 431, 480, 480, 481, 482, 840, 843, 844, 845, 866, 870, 900, 914, 946, 947, 961, 968]}, "(ζ, ζ, 0)": {"ζ = 0": [0, 0, 0, 28, 31, 31, 37, 39, 39, 41, 42, 47, 52, 53, 53, 66, 66, 67, 91, 92, 104, 107, 107, 110, 111, 119, 120, 126, 161, 164, 196, 196, 199, 206, 207, 207, 238, 238, 241, 243, 283, 284, 286, 287, 311, 317, 326, 331, 380, 397, 408, 408, 421, 421, 430, 431, 479, 479, 481, 481, 838, 843, 843, 845, 854, 877, 909, 911, 946, 946, 961, 970], "ζ = 1/3*": [15, 23, 26, 28, 31, 34, 35, 38, 41, 42, 44, 47, 54, 59, 64, 66, 69, 71, 85, 89, 98, 106, 107, 113, 114, 116, 117, 128, 163, 172, 185, 194, 199, 205, 207, 212, 240, 242, 242, 245, 279, 281, 283, 286, 314, 315, 325, 327, 380, 397, 408, 408, 420, 420, 430, 431, 479, 480, 481, 481, 840, 842, 845, 845, 862, 872, 903, 913, 946, 947, 961, 969], "ζ = 1/2": [22, 22, 26, 27, 32, 33, 36, 37, 40, 42, 43, 48, 55, 60, 65, 68, 68, 73, 87, 94, 103, 106, 106, 107, 112, 113, 116, 130, 166, 174, 180, 193, 200, 206, 206, 213, 241, 242, 242, 246, 278, 280, 283, 286, 313, 314, 324, 327, 380, 397, 408, 408, 419, 420, 430, 431, 480, 480, 481, 482, 840, 843, 844, 845, 866, 870, 900, 914, 946, 947, 961, 968]}, "(0, 0, ζ)": {"ζ = 0": [0, 0, 0, 28, 31, 31, 38, 39, 39, 41, 41, 47, 52, 53, 53, 66, 66, 69, 91, 91, 104, 107, 107, 110, 110, 119, 119, 120, 164, 167, 196, 196, 203, 206, 207, 207, 238, 238, 241, 241, 283, 283, 286, 286, 311, 317, 326, 331, 381, 397, 408, 408, 421, 421, 430, 431, 479, 479, 481, 481, 838, 838, 843, 845, 854, 854, 909, 911, 946, 946, 961, 961], "ζ = 3/4*": [25, 25, 27, 28, 32, 32, 38, 38, 43, 43, 45, 46, 59, 59, 72, 73, 74, 74, 86, 86, 101, 101, 102, 107, 109, 109, 127, 127, 168, 177, 184, 184, 205, 207, 207, 208, 240, 240, 243, 243, 280, 280, 285, 285, 312, 313, 326, 328, 383, 395, 410, 410, 419, 419, 430, 431, 480, 480, 481, 481, 841, 841, 844, 844, 864, 864, 901, 913, 948, 948, 960, 960], "ζ = 3/2": [28, 28, 28, 28, 35, 35, 41, 41, 45, 45, 45, 45, 74, 74, 74, 74, 88, 88, 89, 89, 89, 89, 97, 97, 119, 119, 119, 119, 175, 175, 189, 189, 189, 189, 214, 214, 244, 244, 244, 244, 281, 281, 281, 281, 311, 311, 325, 325, 390, 390, 414, 414, 414, 414, 430, 430, 481, 481, 481, 481, 844, 844, 855, 855, 855, 855, 905, 905, 953, 953, 953, 953]}}, "density_of_states": {"bin_width_cm-1": 50, "percent_of_modes": [17, 13, 9, 7, 10, 6, 6, 3, 8, 6, 0, 0, 0, 0, 0, 0, 5, 3, 5, 4]}, "mean_frequency_cm-1": 316, "mean_frequency_by_element_cm-1": {"Ag": 68, "B": 648, "S": 274}, "debye_temperature_of_the_mean_frequency_K": 606, "widest_gap_cm-1": 356, "branch_groups": [{"branches": 28, "range_cm-1": [0, 130], "kinetic_energy_percent": {"Ag": 59, "S": 37}}, {"branches": 8, "range_cm-1": [161, 216], "kinetic_energy_percent": {"S": 81, "Ag": 13}}, {"branches": 4, "range_cm-1": [238, 246], "kinetic_energy_percent": {"S": 87, "B": 12}}, {"branches": 4, "range_cm-1": [278, 287], "kinetic_energy_percent": {"S": 93}}, {"branches": 2, "range_cm-1": [310, 317], "kinetic_energy_percent": {"S": 88, "B": 11}}, {"branches": 2, "range_cm-1": [324, 331], "kinetic_energy_percent": {"S": 90}}, {"branches": 2, "range_cm-1": [380, 398], "kinetic_energy_percent": {"B": 82, "S": 18}}, {"branches": 4, "range_cm-1": [407, 421], "kinetic_energy_percent": {"B": 92}}, {"branches": 2, "range_cm-1": [430, 431], "kinetic_energy_percent": {"S": 99}}, {"branches": 4, "range_cm-1": [479, 482], "kinetic_energy_percent": {"S": 99}}, {"branches": 6, "range_cm-1": [838, 877], "kinetic_energy_percent": {"B": 81, "S": 19}}, {"branches": 2, "range_cm-1": [898, 914], "kinetic_energy_percent": {"B": 88, "S": 12}}, {"branches": 4, "range_cm-1": [946, 970], "kinetic_energy_percent": {"B": 86, "S": 14}}], "zero_point_energy_meV_per_atom": 58.8, "vibrational_free_energy_meV_per_atom": {"50 K": 57, "100 K": 52, "200 K": 33, "298 K": 6, "600 K": -115, "1000 K": -331}, "vibrational_entropy_J_per_K_mol_atoms": {"50 K": 6.3, "100 K": 13.0, "200 K": 23.1, "298 K": 30.4, "600 K": 45.5, "1000 K": 57.6}, "isochoric_heat_capacity_J_per_K_mol_atoms": {"50 K": 7.5, "100 K": 12.0, "200 K": 17.1, "298 K": 19.7, "600 K": 23.1, "1000 K": 24.2}, "isochoric_specific_heat_at_298_K_J_per_g_K": 0.432, "mean_on_site_force_constant_N_per_m": {"Ag": 46, "B": 322, "S": 215}, "rms_displacement_along_one_axis_at_298_K_Å": {"Ag": 0.206, "B": 0.138, "S": 0.156}, "rms_displacement_along_one_axis_at_0_K_Å": {"Ag": 0.059, "B": 0.064, "S": 0.06}, "rms_displacement_by_axis_at_298_K_Å": {"Ag": {"c": 0.239, "perpendicular to c": 0.187}, "B": {"c": 0.159, "perpendicular to c": 0.127}, "S": {"c": 0.201, "perpendicular to c": 0.128}}}, "ground_state": {"method": "r²SCAN", "program": "dft", "energy_above_hull_meV_per_atom": 0, "magnetic_order": "none"}, "notes_on_the_results": {"notes": ["The zone's boundary is listed only where a wave doubles the cell. The softest mode there has 67% of its kinetic energy on Ag and 28% on S, and moves the atoms mostly along c. Ag moves furthest.", "The remaining notes are on the crystal's structure and ground state.", "Only estimates put some other structures of this formula higher, so one may still be lower. They rest partly on stored DFT results in the DFT code's r²SCAN+rVV10, shifted by a fit to the scale of the DFT code's r²SCAN, and partly on a structure that a learned potential relaxed, and DFT didn't."]}, "run_times": {"this_property": ["r²SCAN single point (24 atoms, 40 k-points): 34 s on 4 vCPUs (AMD EPYC).", "r²SCAN single point, 108 runs: from 10 s (24 atoms, 40 k-points) to 64 s (48 atoms, 20 k-points) on 16 vCPUs, summing to 71 min.", "r²SCAN DFPT permittivity and Born charges with their ground state (24 atoms, 32 k-points, further k-points of its own for the field's response): 28 s on 16 vCPUs (AMD EPYC).", "phonopy, phonon spectrum and thermal properties from given force constants (24 atoms): 10 s on 4 vCPUs (Intel Xeon).", "phonopy, phonon density of states from given force constants (24 atoms): 4 s on 4 vCPUs (Intel Xeon).", "phonopy, phonon dispersion from given force constants (24 atoms): 2 s on 4 vCPUs (Intel Xeon).", "Together these used 19 vCPU-hours."]}}